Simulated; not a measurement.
{"formula": "Rb6AlAs3", "space_group": "P2_1/m", "property": "Bader charges", "method": {"name": "r²SCAN+rVV10, with Bader's analysis of the density", "program": "our DFT code", "known_error": "In our tests on over 100 crystals, our DFT code's and VASP's mean charges of an element differed by 0.01 e in the median, and by about 0.3 e at most, in perchlorates, where our DFT code's match a calculation with all the electrons."}, "notes": ["A Bader charge is not an oxidation state: in a salt it's usually smaller, and in an alloy it also counts how the atoms share the space.", "Our own script averages the atoms' charges, and gives any maximum of the density on a bond between two like atoms of a non-metal or metalloid to those atoms."], "caution": "The crystal's structure or ground state is in some doubt; see the notes after the results.", "structure": {"cell": {"a": 9.967, "b": 5.947, "c": 11.619, "beta": 100.82}, "sites": [["Rb", "2e", 0.0394, 0.25, 0.0739], ["Rb", "2e", 0.0542, 0.25, 0.4555], ["Rb", "2e", 0.3667, 0.25, 0.9809], ["Rb", "2e", 0.3859, 0.25, 0.3277], ["Rb", "2e", 0.4039, 0.25, 0.633], ["Rb", "2e", 0.7538, 0.25, 0.2201], ["Al", "2e", 0.8249, 0.25, 0.7206], ["As", "2e", 0.0702, 0.25, 0.7705], ["As", "2e", 0.6844, 0.25, 0.8745], ["As", "2e", 0.713, 0.25, 0.5171]], "relaxed_in": "r²SCAN+rVV10", "starting_structure": "a guess, made by putting other elements into another crystal's structure, and relaxing or resizing it with learned potentials"}, "values": {"mean_charges_e": {"Rb": 0.71, "Al": 1.73, "As": -1.99}, "mean_basin_volumes_Å3": {"Rb": 29.3, "Al": 12.3, "As": 50.0}}, "ground_state": {"method": "r²SCAN+rVV10", "program": "our DFT code", "energy_above_hull_meV_per_atom": 0, "magnetic_order": "none"}, "notes_on_the_results": {"notes": ["The remaining notes are on the crystal's structure and ground state.", "At its size, the gap in r²SCAN+rVV10 is typically 20 to 40% too narrow, by our tests, and can be under half the real one."]}, "run_times": {"this_property": ["Our DFT code, r²SCAN+rVV10 single point with Bader charges (20 atoms, 72 k-points): 27 s on 16 vCPUs (Intel Xeon)."]}}